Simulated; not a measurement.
{"formula": "Ca2B5", "space_group": "C2/c", "property": "plasma frequency and Fermi velocity", "method": {"name": "r²SCAN", "program": "The DFT code and BoltzTraP2 26.3.1", "known_error": "In our tests on 28 metals, its plasma frequencies missed the measured ones by 13% in the median and were mostly too high, most of all in the magnets Fe and FeSn, at 1.7 and 2.6 times the measured."}, "notes": ["BoltzTraP2 interpolated the bands from 10373 irreducible k-points. The sums over the Fermi surface are at 300 K, without spin–orbit coupling. The plasma frequency is Drude's, unscreened. All electrons are taken to have one mean free path λ, which isn't calculated. Correlations that make electrons heavier are left out."], "values": {"plasma_frequency_eV": 2.02, "rms_fermi_velocity_1e5_m_per_s": 2.68, "resistivity_times_mean_free_path_1e-16_ohm_m2": 35.3, "lowest_plasma_frequency_eV": 1.6, "highest_plasma_frequency_eV": 2.3, "resistivity_times_mean_free_path_along_best_axis_1e-16_ohm_m2": 29.2, "resistivity_times_mean_free_path_along_worst_axis_1e-16_ohm_m2": 50.8}, "structure": {"cell": {"a": 15.102, "b": 7.187, "c": 7.21, "beta": 109.92}, "sites": [["Ca", "8f", 0.118, 0.0568, 0.2134], ["Ca", "8f", 0.1182, 0.4324, 0.5931], ["B", "8f", 0.0445, 0.248, 0.8436], ["B", "8f", 0.1624, 0.2495, 0.9403], ["B", "8f", 0.2495, 0.1621, 0.5878], ["B", "8f", 0.2496, 0.2872, 0.1733], ["B", "8f", 0.2502, 0.4237, 0.963]], "relaxed_in": "r²SCAN", "starting_structure": "a guess, made by putting other elements into another crystal's structure, and relaxing or resizing it with learned potentials"}, "ground_state": {"method": "r²SCAN", "program": "dft", "energy_above_hull_meV_per_atom": 13, "magnetic_order": "none"}, "notes_on_the_results": {"notes": ["The plasma frequency is 2.30 eV at 13° from c, 2.09 at 13° from the normal to the bc plane and 1.60 along b, with a root mean square of 2.02. On their own k-mesh, these sums have 0.29 states per eV and atom at the Fermi level.", "The resistivity times λ is 29.2 × 10⁻¹⁶ Ω m² at 17° from c, 32.3 at 17° from the normal to the bc plane and 50.8 along b, with a harmonic mean of 35.3."]}, "run_times": {"this_property": ["r²SCAN single point with band energies, 19 runs (28 atoms, 147 k-points): from 19 s (bands at 72 k-points) to 1.9 min (bands at 1,482 k-points) on 16 vCPUs (AMD EPYC), summing to 21 min.", "BoltzTraP2, band interpolation and Boltzmann transport, 4 runs (28 atoms, 5 bands): from 2 s (72 irreducible k-points) to 12 s (1,208 irreducible k-points) on 4 vCPUs, summing to 19 s.", "BoltzTraP2, band interpolation and Boltzmann transport, 2 runs (28 atoms, 5 bands): 29 s (3,644 irreducible k-points) and 4.0 min (10,373 irreducible k-points) on 32 vCPUs.", "Together these used 8.0 vCPU-hours."]}}